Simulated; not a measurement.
{"formula": "Y3PdIn2Al3", "space_group": "P-62m", "property": "orbital make-up of the electronic states", "method": {"name": "r²SCAN, with Löwdin's projections of the states", "program": "our DFT code", "known_error": "In our tests on 61 crystals, our DFT code and VASP agreed within 0.05 eV on a centre and 1 point on a share nine times in ten, but another choice of orbitals often changes a share by 10 to 60% of itself, and typically moves a centre by 0.1 eV, or by 0.3 for an early metal's d and 0.7 for a metal's p."}, "notes": ["Our DFT code projects the states on free atoms' orbitals, made orthogonal by Löwdin's method, and our own script averages over energy, so counts and shares are approximate.", "A shell's centre is the mean energy of the middle 80% of its filled states, over all its element's atoms, and its marks are the means around their 10% and 90% points. Its count includes its share of the bonds, so a formally empty shell has one too.", "Energies are from the Fermi level, and states are counted down to −12 eV, or −17 for Y 4d, In 5s, In 5p and Al 3p. A shell may have gaps between its marks, so its centre is a mean and needn't be a level. Weight in a distant band can pull a mark far out, and the centre too.", "Densities of states are of both spins, and are converged to about 5%, except beside narrow peaks and in dips. Those at the Fermi level are averaged over about 0.1 eV, so beside a steep edge they take in its tail.", "The rest of the states lies in shells that aren't named, such as most elements' outer s, or in no orbital, as between the atoms. Most metals' empty p shells aren't projected on, so their neighbours' counts and shares take in part of that weight.", "The d shell of Y is wide enough to take in part of the neighbours' states, so its weight in the filled states and at the Fermi level can be too high.", "These states are calculated without spin–orbit coupling, which would split In 5p."], "values": {"filled_shells": {"Y 4d": {"electrons_per_atom": 2.1, "centre_eV": -2.13, "lower_mark_eV": -5.9, "upper_mark_eV": -0.5}, "Pd 4d": {"electrons_per_atom": 9.2, "centre_eV": -3.85, "lower_mark_eV": -4.8, "upper_mark_eV": -2.7}, "In 5s": {"electrons_per_atom": 1.0, "centre_eV": -6.21, "lower_mark_eV": -8.1, "upper_mark_eV": -3.1}, "In 5p": {"electrons_per_atom": 2.4, "centre_eV": -2.36, "lower_mark_eV": -5.9, "upper_mark_eV": -0.8}, "Al 3p": {"electrons_per_atom": 2.3, "centre_eV": -3.03, "lower_mark_eV": -6.8, "upper_mark_eV": -0.8}}, "states_at_the_fermi_level_per_eV_per_atom": 0.28, "mean_states_per_eV_per_atom_in_ranges_from_the_fermi_level": {"−1.5 to 0 eV": 0.56, "−0.3 to 0 eV": 0.24, "0 to 0.3 eV": 0.31, "0 to 1.5 eV": 0.43}, "shares_at_the_fermi_level_percent": {"Y 4d": 56, "Al 3p": 20, "In 5p": 11, "Pd 4d": 4, "In 5s": 1, "the rest": 8}, "states_at_the_fermi_level_per_eV_per_atom_of_its_element": {"Y 4d": 0.47, "Pd 4d": 0.099, "In 5s": 0.01, "In 5p": 0.14, "Al 3p": 0.17}}, "structure": {"cell": {"a": 7.175, "c": 4.424}, "sites": [["Y", "3f", 0.4049, 0, 0], ["Pd", "1a", 0, 0, 0], ["In", "2d", "1/3", "2/3", 0.5], ["Al", "3g", 0.7746, 0, 0.5]], "relaxed_in": "r²SCAN", "starting_structure": "a guess, made by putting other elements into another crystal's structure, and relaxing or resizing it with learned potentials"}, "ground_state": {"method": "r²SCAN", "program": "our DFT code", "energy_above_hull_meV_per_atom": 0, "magnetic_order": "none"}, "notes_on_the_results": {"notes": ["Within 1.5 eV of the Fermi level the density of states, per eV and atom and averaged over about 0.1 eV, is highest (1.07) at −1.00 eV. It stays above half of that from −1.43 to −0.73 eV. Within 1.5 eV of the Fermi level it is lowest (0.23) at −0.25 eV."]}, "run_times": {"this_property": ["Our DFT code, r²SCAN single point with density of states (9 atoms, 288 k-points, 1,815-point k-mesh for the density of states): 24 s on 16 vCPUs (AMD EPYC)."]}}